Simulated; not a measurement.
{"formula": "Lu2Ti4O11", "space_group": "C2/c", "property": "orbital make-up of the electronic states", "method": {"name": "r²SCAN, with Löwdin's projections of the states", "program": "our DFT code", "known_error": "In our tests on 61 crystals, our DFT code and VASP agreed within 0.05 eV on a centre and 1 point on a share nine times in ten, but another choice of orbitals often changes a share by 10 to 60% of itself, and typically moves a centre by 0.1 eV, or by 0.3 for an early metal's d and 0.7 for a metal's p."}, "notes": ["Our DFT code projects the states on free atoms' orbitals, made orthogonal by Löwdin's method, and our own script averages over energy, so counts and shares are approximate.", "A shell's centre is the mean energy of the middle 80% of its filled states, over all its element's atoms, and its marks are the means around their 10% and 90% points. Its count includes its share of the bonds, so a formally empty shell has one too.", "What a shell has below the lowest energy that is counted, as in the 2s bands of N, O and F, is left out, so its count can be short.", "Energies are from the valence-band top, and states are counted down to −12 eV. A shell may have gaps between its marks, so its centre is a mean and needn't be a level. Weight in a distant band can pull a mark far out, and the centre too.", "The shares of the highest filled and the lowest empty state are means over any states that are degenerate with them. Those within 0.3 eV can differ, since a flatter band nearby can outweigh that state.", "The rest of the states lies in shells that aren't named, such as most elements' outer s, or in no orbital, as between the atoms. Most metals' empty p shells aren't projected on, so their neighbours' counts and shares take in part of that weight.", "The d shell of Lu is wide enough to take in part of the neighbours' states, so its weight in the filled states can be too high.", "r²SCAN puts Lu's filled 4f levels too high, so their centre is too shallow, and their share of the highest filled states can be too high.", "These states are calculated without spin–orbit coupling, which would split Lu 4f.", "The remaining notes are on the crystal's structure and ground state.", "In a wide-gap oxide of Ti, V, Nb, Ta, Mo or W, the gap in r²SCAN is typically 0 to 15% below the measured edge of absorption, by our tests."], "structure": {"cell": {"a": 13.235, "b": 4.991, "c": 12.79, "beta": 111.08}, "sites": [["Lu", "8f", 0.1883, -0.0021, 0.1156], ["Ti", "8f", 0.0319, 0.4815, 0.4031], ["Ti", "8f", 0.1118, 0.0161, 0.8236], ["O", "4e", 0, 0.6819, 0.25], ["O", "8f", 0.0427, 0.1607, 0.1681], ["O", "8f", 0.0763, 0.3504, 0.5551], ["O", "8f", 0.1275, 0.2024, 0.9545], ["O", "8f", 0.1641, 0.3103, 0.39], ["O", "8f", 0.2202, 0.1539, 0.7885]], "relaxed_in": "r²SCAN", "starting_structure": "a guess, made by putting other elements into another crystal's structure, and relaxing or resizing it with learned potentials"}, "values": {"filled_shells": {"Lu 5d": {"electrons_per_atom": 1.1, "centre_eV": -2.62, "lower_mark_eV": -3.8, "upper_mark_eV": -0.9}, "Lu 4f": {"electrons_per_atom": 14.0, "centre_eV": -1.49, "lower_mark_eV": -2.0, "upper_mark_eV": -1.0}, "Ti 3d": {"electrons_per_atom": 2.0, "centre_eV": -2.84, "lower_mark_eV": -4.0, "upper_mark_eV": -0.9}, "O 2p": {"electrons_per_atom": 4.9, "centre_eV": -2.0, "lower_mark_eV": -3.8, "upper_mark_eV": -0.3}}, "shares_within_0.3_eV_of_the_valence_band_top_percent": {"O 2p": 88, "Lu 4f": 6, "Ti 3d": 3, "Lu 5d": 1, "the rest": 1}, "shares_within_0.3_eV_of_the_conduction_band_bottom_percent": {"Ti 3d": 86, "O 2p": 11, "Lu 5d": 2, "the rest": 2}, "shares_of_the_highest_filled_state_percent": {"O 2p": 91, "Lu 4f": 4, "Ti 3d": 3, "Lu 5d": 1, "the rest": 1}, "shares_of_the_lowest_empty_state_percent": {"Ti 3d": 87, "O 2p": 9, "Lu 5d": 1, "the rest": 2}}, "ground_state": {"method": "r²SCAN", "program": "our DFT code", "energy_above_hull_meV_per_atom": 5, "magnetic_order": "none"}, "run_times": {"this_property": ["Our DFT code, r²SCAN single point with density of states (34 atoms, 6×6×6 k-mesh, 12×12×12 k-mesh for the density of states): 4.8 min on 16 vCPUs (AMD EPYC)."]}}